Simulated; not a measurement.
{"material": "R3c BiFeO₃(11-20) on Fm-3m K₂Te(110)", "family": "junctions of semiconductors and insulators", "design": {"substrate": "K2Te", "film": "BiFeO3", "fit": 1}, "method": "One abrupt interface between two stoichiometric slabs in vacuum, at 0 K, with the film strained to the substrate. Indices are on the axes of each space group's standard setting. Each crystal was relaxed beforehand in r²SCAN+rVV10 in VASP. The learned potential PET-MAD ranked its faces and endings, and with D3 chose the arrangement, and but for magnetic metals and some other magnets set the film's thinning and inner displacements and each slab's far face, which DFT holds as they are. r²SCAN+rVV10 in our DFT code (PAW, 480 eV, dipole correction) relaxed up to 6 Å on each side of the interface, and the same atoms of each slab alone, for up to three pairs of endings. The values are those of the pair with the highest work of separation less the cost of its two cuts, which is the potential's less what the bare slabs gain in DFT. That pair's bare film is then compared, by its shape, with a table, made once beforehand, of the substrates that this library's calculations relaxed for the same cut of its face. Here the most like of them lies clearly above the lowest in a cell that tiles this one, of those with no more paired anions. So the film is also started from that lowest slab, strained to fit, and relaxed and run in the same way as the search's. It ends 0.10 J/m² lower, so the work of separation, the film's bare levels and the dipole are that film's. The field that carries the film's band edges to the interface in the joined cell is still fitted with the search's own film. Band edges are those of the unstrained bulk crystals in HSE06, plus any spin–orbit shift, lined up by the atoms' potentials in each slab's middle, and followed to the interface along any field there. The spin–orbit shifts of K₂Te are from r²SCAN in VASP.", "check_against_measurements": {"summary": "The valence offsets were compared with published measurements on 103 pairs, whatever face was measured, and the conduction offsets on 40, many of them derived from measured gaps. They were 0.91 and 0.93 eV off (root mean square). Half of the valence offsets were within 0.38 eV, but 19 missed by over 1 eV, and the worst by 3.9 eV. Sorted afterwards, those with a face that is said to be made neutral by a partly filled plane, or with a warning of a field, did no better than predicting no change, and those with a gap of over 6 eV were about 1.2 eV off. The work and the dipole are unchecked. About a fifth of the library was added after this comparison: most of its magnets, ordered alloys and semimetals, every crystal of over 24 atoms, and those with Pr, Nd or a noble gas.", "properties": {"valence offset": {"bar": "missed, with a mean error in a change of 0.92 eV, against a bar of 0.35 and 1.76 for predicting no change", "least_change_taken_as_resolved": "0.95 eV"}, "conduction offset": {"bar": "missed, with a mean error in a change of 0.70 eV, against a bar of 0.35 and 1.42 for predicting no change", "least_change_taken_as_resolved": "0.95 eV"}}}, "known_limit": "Our DFT code often warns that a k-mesh, which is shifted off Γ, lacks the crystal's symmetry. For 107 bulk crystals with that warning, the HSE06 gaps were within 0.1 eV of VASP's. Its effect on the slabs is untested.", "warnings": ["HSE06 can miss a magnet's gap by over 1 eV. It makes those of iron(III)'s and chromium(III)'s oxides too wide, and those of manganese(II)'s compounds too narrow.", "Nothing tests how far the two crystals would react in time, or whether this interface could be grown. Other faces, endings or oxygen contents can give very different values."], "caution": "Some of these results are doubtful; see the notes after them.", "substrate": {"formula": "K2Te", "space_group": "Fm-3m", "lattice_lengths_A": [8.131, 8.131, 8.131], "face": "(110)", "cells_in_the_ending": 1, "outer_planes_before_relaxing": "K₂Te, K₂Te at 2.9 Å", "on_the_relaxed_bare_face": "each element's outermost atom lies at a depth of 0.0 Å for K and 0.1 Å for Te", "hse06_gap_eV": 2.78, "r2scan_rvv10_gap_without_spin_orbit_coupling_eV": 2.53, "spin_orbit_coupling_included": true, "bare_ionisation_energy_eV": 4.56, "bare_electron_affinity_eV": 1.78}, "film": {"formula": "BiFeO3", "space_group": "R3c", "lattice_lengths_A": [5.558, 5.558, 13.717], "face": "(11-20)", "cells_in_the_ending": 1, "outer_planes_before_relaxing": "O₂, O at 0.9 Å, Bi₂Fe₂ at 1.3 Å, O at 1.7 Å (the cut goes through a plane of O₃, and leaves it partly filled, with O₂)", "on_the_relaxed_bare_face": "each element's outermost atom lies at a depth of 0.0 Å for O, 0.5 Å for Bi and 1.0 Å for Fe", "space_group_note": "The group is that without the spins. The cell was relaxed in a magnetic order of lower symmetry.", "note": "The lattice lengths are the unstrained crystal's, and the bare levels the strained film's.", "hse06_gap_eV": 3.37, "r2scan_rvv10_gap_without_spin_orbit_coupling_eV": 1.89, "spin_orbit_coupling_included": false, "bare_ionisation_energy_eV": 5.87, "bare_electron_affinity_eV": 2.49}, "fit": "1 cell of BiFeO₃(11-20) on 1 of K₂Te(110), with [1-10-1] along [1-10], in 46.8 Å² and 91 atoms; the film is strained by +3.4% and +2.7% in the plane and −2.1% along its normal", "values": {"valence_offset_eV": -0.89, "conduction_offset_eV": -0.29, "work_of_separation_J_per_m2": 0.86, "shortest_distance_across_A": 2.55, "interface_dipole_eV": 0.42, "alignment": "staggered (type II), with the lower conduction edge in BiFeO₃ and the higher valence edge in K₂Te"}, "standard_errors": {}, "definitions": {"valence_offset_eV": "The film's valence edge less the substrate's.", "conduction_offset_eV": "The film's conduction edge less the substrate's.", "work_of_separation_J_per_m2": "The energy to part the interface into two relaxed slabs, with the film still strained.", "shortest_distance_across_A": "The shortest distance between an atom of the substrate and one of the film.", "interface_dipole_eV": "How far joining raises the film's levels against the substrate's, from where a common vacuum level puts them."}, "search": ["the learned potential PET-MAD, with D3's dispersion, relaxed 30 placings of 3 pairs of endings, and has a work of separation of 0.93 J/m² for this one, against its own bare slabs", "K₂Te ends, before relaxing and in one cell of its face, in K₂Te, K₂Te at 2.9 Å", "BiFeO₃ ends, before relaxing and in one cell of its face, in O₂, O at 0.9 Å, Bi₂Fe₂ at 1.3 Å, O at 1.7 Å (the cut goes through a plane of O₃, and leaves it partly filled, with O₂)", "the potential has no spin, and was given Ga in place of Fe"], "other_endings": ["with BiFeO₃ ending in O, O at 0.4 Å, O at 1.3 Å, Bi₂Fe₂ at 1.7 Å (the cut goes through a plane of O₂, and leaves it partly filled, with O), the search's own cells rank 0.13 J/m² behind in the same DFT, and that pair was taken no further", "with BiFeO₃ ending in O, O at 0.4 Å, O at 1.1 Å, Bi₂Fe₂ at 1.5 Å (the cut goes through a plane of O₃, and leaves it partly filled, with O), the search's own cells rank 0.22 J/m² behind in the same DFT, and that pair was taken no further"], "bonding": "shortest distance across 2.55 Å (O–K, the film's atom first); contacts within 1.17 times their covalent radii and 0.7 Å of both atoms' shortest: O–K 12.8 per nm² at 2.55–2.86 Å, Bi–Te 2.1 per nm² at 3.20 Å, Fe–K 2.1 per nm² at 3.24 Å", "magnetism": ["bulk BiFeO₃ is antiferromagnetic, with 4.0 µB on Fe, which came lowest from 6 collinear starts in VASP's r²SCAN before it was relaxed, by 89 meV for each magnetic atom; longer and non-collinear orders weren't tried, and the real crystal's may differ", "in our DFT code's spheres, which differ from VASP's, its magnetic atoms nearest the interface have 3.5 to 3.6 µB on Fe, against 3.5 to 3.6 µB on Fe at the bare face; inside the slab they have 3.7 µB on Fe", "BiFeO₃'s cells are counted as magnetic ones, and its slab's moments needn't cancel", "BiFeO₃'s edges leave out spin–orbit coupling", "with spins started as in the bulk, the joined cell has 0.0 µB, and its parts 0.0"], "moments_of_the_structures_atoms_bohr_magnetons": [0.0, 0.0, 0.0, 0.0, 0.0, 0.0, 0.0, 0.0, -0.0, -0.0, -0.0, 0.0, 0.0, 0.0, -0.0, -0.0, -0.0, 0.0, -0.0, -0.0, -0.02, -0.2, 0.19, -0.14, 0.0, -0.0, 3.49, -3.47, -0.01, 0.12, 0.1, 0.02, -0.08, -0.11, -0.0, 0.0, 3.64, -3.71, 0.1, 0.1, 0.05, -0.05, -0.07, -0.09, -0.0, 0.0, 3.72, -3.73, 0.09, 0.07, 0.07, -0.06, -0.08, -0.09, -0.0, 0.0, 3.73, -3.73, 0.09, 0.08, 0.06, -0.06, -0.07, -0.09, -0.0, 0.0, 3.73, -3.74, 0.09, 0.07, 0.08, -0.07, -0.09, -0.09, -0.0, 0.0, 3.71, -3.75, 0.08, 0.06, -0.05, -0.11, -0.1, 0.01, 0.0, -0.0, 3.65, -3.53, 0.12, -0.11, 0.2], "structure": {"cell_A": [[5.75, 0.0, 0.0], [0.0, 8.131, 0.0], [0.0, 0.0, 51.2]], "symbols": "K K Te K K Te K K Te K K Te K K Te K K Te K K Te O O O Bi Bi Fe Fe O O O O O O Bi Bi Fe Fe O O O O O O Bi Bi Fe Fe O O O O O O Bi Bi Fe Fe O O O O O O Bi Bi Fe Fe O O O O O O Bi Bi Fe Fe O O O O O O Bi Bi Fe Fe O O O", "substrate_atoms": 21, "positions_from_the_learned_potential_A": [[2.87, 1.87, 6.9], [2.87, 6.26, 6.9], [5.74, 8.13, 6.97], [5.75, 6.09, 9.74], [5.75, 2.04, 9.73], [2.87, 4.07, 9.64], [2.87, 2.03, 12.56], [2.87, 6.1, 12.56], [0.0, 0.0, 12.56], [0.0, 6.1, 15.44], [0.0, 2.03, 15.44], [2.87, 4.07, 15.44], [2.87, 2.03, 18.31], [2.87, 6.1, 18.31], [0.0, 0.0, 18.31], [5.75, 6.1, 21.22], [0.02, 2.06, 21.19], [2.88, 4.06, 21.07], [2.95, 2.18, 24.06], [2.79, 5.9, 24.05], [0.13, 0.1, 24.11], [1.17, 7.95, 44.25], [3.87, 3.13, 44.3], [4.19, 0.15, 44.22], [5.39, 1.82, 43.56], [5.6, 6.64, 43.19], [3.22, 4.18, 42.93], [2.69, 7.85, 43.33], [3.23, 6.05, 42.96], [5.24, 0.15, 41.86], [1.82, 3.56, 41.95], [4.58, 3.81, 41.61], [2.26, 0.15, 41.53], [0.83, 6.04, 40.95], [2.97, 6.43, 40.43], [3.08, 2.4, 40.39], [0.55, 0.22, 40.36], [0.43, 4.15, 40.6], [0.8, 2.08, 40.05], [2.47, 4.25, 39.36], [4.87, 7.77, 39.16], [1.97, 7.83, 38.99], [5.29, 4.19, 38.87], [3.73, 2.05, 38.11], [0.22, 2.4, 37.77], [0.22, 6.46, 37.75], [3.44, 4.21, 37.73], [3.44, 0.15, 37.78], [3.73, 6.11, 37.4], [5.29, 0.12, 36.64], [1.97, 3.77, 36.51], [4.84, 3.77, 36.27], [2.41, 0.12, 36.15], [0.85, 6.11, 35.39], [3.1, 6.46, 35.05], [3.1, 2.4, 35.03], [0.57, 0.15, 35.01], [0.57, 4.21, 35.06], [0.85, 2.05, 34.68], [2.42, 4.18, 33.92], [4.85, 7.84, 33.79], [1.97, 7.83, 33.55], [5.29, 4.19, 33.43], [3.73, 2.05, 32.67], [0.22, 2.4, 32.33], [0.22, 6.46, 32.31], [3.44, 4.21, 32.29], [3.44, 0.15, 32.34], [3.73, 6.11, 31.96], [5.29, 0.12, 31.19], [2.03, 3.74, 31.07], [4.81, 3.73, 30.85], [2.41, 0.16, 30.76], [0.82, 6.0, 30.03], [2.94, 6.41, 29.7], [3.03, 2.4, 29.69], [0.44, 0.29, 29.51], [0.5, 4.15, 29.61], [0.82, 2.14, 29.33], [2.36, 4.2, 28.49], [4.8, 7.94, 28.27], [1.76, 7.79, 28.26], [5.25, 4.34, 28.03], [3.25, 1.99, 26.87], [5.74, 2.81, 26.53], [5.52, 6.34, 26.7], [2.92, 3.93, 26.75], [3.21, 0.21, 27.25], [4.36, 4.18, 25.61], [3.46, 6.74, 26.36], [1.46, 4.09, 25.65]], "relaxed_positions_A": [[2.87, 1.87, 6.9], [2.87, 6.26, 6.9], [5.74, 8.13, 6.97], [5.75, 6.09, 9.74], [5.75, 2.04, 9.73], [2.87, 4.07, 9.64], [2.87, 2.03, 12.56], [2.87, 6.1, 12.56], [0.0, 0.0, 12.56], [0.0, 6.1, 15.44], [0.0, 2.03, 15.44], [2.87, 4.07, 15.44], [2.87, 2.03, 18.31], [2.87, 6.1, 18.31], [0.0, 0.0, 18.31], [5.75, 6.1, 21.21], [0.02, 2.07, 21.16], [2.88, 4.06, 21.09], [2.97, 2.24, 24.08], [2.83, 5.89, 24.04], [0.11, 0.12, 24.16], [1.1, 7.97, 44.28], [3.8, 3.15, 44.33], [4.11, 0.16, 44.25], [5.32, 1.83, 43.59], [5.53, 6.66, 43.23], [3.15, 4.2, 42.96], [2.62, 7.86, 43.36], [3.16, 6.06, 42.99], [5.17, 0.17, 41.89], [1.75, 3.58, 41.98], [4.51, 3.83, 41.64], [2.19, 0.17, 41.56], [0.76, 6.06, 40.98], [2.9, 6.45, 40.46], [3.01, 2.42, 40.42], [0.48, 0.23, 40.39], [0.35, 4.16, 40.63], [0.73, 2.09, 40.08], [2.39, 4.26, 39.4], [4.79, 7.79, 39.19], [1.9, 7.85, 39.02], [5.22, 4.2, 38.9], [3.66, 2.06, 38.14], [0.15, 2.41, 37.8], [0.15, 6.48, 37.78], [3.37, 4.23, 37.76], [3.37, 0.16, 37.81], [3.65, 6.13, 37.43], [5.22, 0.13, 36.67], [1.9, 3.79, 36.54], [4.77, 3.78, 36.3], [2.34, 0.14, 36.18], [0.78, 6.13, 35.42], [3.03, 6.48, 35.08], [3.03, 2.41, 35.06], [0.5, 0.16, 35.04], [0.5, 4.23, 35.09], [0.78, 2.06, 34.71], [2.34, 4.2, 33.95], [4.78, 7.85, 33.82], [1.9, 7.85, 33.58], [5.22, 4.2, 33.46], [3.66, 2.06, 32.7], [0.15, 2.41, 32.36], [0.15, 6.48, 32.34], [3.37, 4.23, 32.32], [3.37, 0.16, 32.37], [3.65, 6.13, 31.99], [5.22, 0.13, 31.23], [1.94, 3.71, 31.12], [4.78, 3.73, 30.86], [2.33, 0.19, 30.75], [0.79, 6.07, 30.06], [2.91, 6.42, 29.69], [2.96, 2.41, 29.67], [0.45, 0.23, 29.53], [0.45, 4.17, 29.61], [0.77, 2.12, 29.32], [2.3, 4.25, 28.54], [4.8, 7.94, 28.26], [1.81, 7.79, 28.22], [5.15, 4.33, 28.0], [3.25, 2.04, 26.92], [5.82, 2.8, 26.51], [5.56, 6.27, 26.66], [3.06, 4.0, 26.81], [3.26, 0.18, 27.19], [4.5, 4.15, 25.5], [3.49, 6.59, 26.4], [1.55, 4.12, 25.71]], "largest_force_eV_per_A": 0.074}, "notes_on_the_results": {"warnings": ["The slab of BiFeO₃ carries a field, by which its levels are put 0.14 eV higher at the interface than in its middle. The values are less sure for that.", "BiFeO₃'s bare levels, and so the dipole, are those of its partly filled plane, and may be far from a real surface's. So may the line-up, where the crystals hardly bond.", "The joined cell has rearranged, moving an atom of O in BiFeO₃ by 2.5 Å, and another search could end elsewhere.", "Alone, the slab of BiFeO₃ has rearranged, moving an atom of O by 2.6 Å. Its bare levels are that slab's, and the work is measured against it.", "The joined cell is the search's own, and wasn't started again from the lower bare film, so it may not be the lowest. A lower one would have a higher work, and could have another line-up and dipole.", "The comparison with measurements had each search's own bare slabs and joined cell, so it doesn't test a work that is found this way."]}, "run_times": ["structure search with the learned potential PET-MAD and D3 (91 atoms): 693 s on 16 vCPUs (AMD EPYC).", "r²SCAN+rVV10 potentials and edges of a bulk crystal in our DFT code, 2 runs (3 to 10 atoms): 7 to 40 s each on 16 vCPUs (AMD EPYC).", "HSE06 band edges of a bulk crystal in our DFT code, 2 runs (3 to 10 atoms): 6 to 28 s each on 16 vCPUs (AMD EPYC).", "r²SCAN+rVV10 relaxation of a slab in our DFT code, 7 runs (21 to 91 atoms): 13 to 1,259 s each on 16 vCPUs (AMD EPYC, Intel Xeon).", "r²SCAN+rVV10 single point of a slab in our DFT code, 7 runs (21 to 91 atoms): 12 to 359 s each on 16 vCPUs (AMD EPYC, Intel Xeon).", "r²SCAN+rVV10 relaxation of the film that starts from the table's slab in our DFT code (70 atoms): 221 s on 16 vCPUs (Intel Xeon).", "r²SCAN+rVV10 single point of the film that starts from the table's slab in our DFT code (70 atoms): 276 s on 16 vCPUs (Intel Xeon).", "HSE06 band edges of K₂Te, at listed points and over the zone, in our DFT code (3 atoms): 13 s on 16 vCPUs (AMD EPYC).", "HSE06 band edges of BiFeO₃, at listed points and over the zone, in our DFT code (10 atoms): 37 s on 16 vCPUs (Intel Xeon)."]}